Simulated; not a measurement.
{"material": "R3m InSe(0001) on P-3m1 CaZn₂P₂(0001)", "family": "junctions of semiconductors and insulators", "design": {"substrate": "CaZn2P2", "film": "InSe R3m", "fit": 1}, "method": "One abrupt interface between two stoichiometric slabs in vacuum, at 0 K, with the film strained to the substrate. Indices are on the axes of each space group's standard setting. Each crystal was relaxed beforehand in r²SCAN+rVV10 in VASP. The learned potential PET-MAD ranked its faces and endings, and with D3 chose the arrangement, and but for magnetic metals and some other magnets set the film's thinning and inner displacements and each slab's far face, which DFT holds as they are. r²SCAN+rVV10 in our DFT code (PAW, 480 eV, dipole correction) relaxed up to 6 Å on each side of the interface, and the same atoms of each slab alone, for up to three pairs of endings. The values are those of the pair with the highest work of separation less the cost of its two cuts, which is the potential's less what the bare slabs gain in DFT. Band edges are those of the unstrained bulk crystals in HSE06, plus any spin–orbit shift from r²SCAN in VASP, lined up by the atoms' potentials in each slab's middle, and followed to the interface along any field there.", "check_against_measurements": {"summary": "The valence offsets were compared with published measurements on 103 pairs, whatever face was measured, and the conduction offsets on 40, many of them derived from measured gaps. They were 0.91 and 0.93 eV off (root mean square). Half of the valence offsets were within 0.38 eV, but 19 missed by over 1 eV, and the worst by 3.9 eV. Sorted afterwards, those with a face that is said to be made neutral by a partly filled plane, or with a warning of a field, did no better than predicting no change, and those with a gap of over 6 eV were about 1.2 eV off. The work and the dipole are unchecked. About a fifth of the library was added after this comparison: most of its magnets, ordered alloys and semimetals, every crystal of over 24 atoms, and those with Pr, Nd or a noble gas.", "properties": {"valence offset": {"bar": "missed, with a mean error in a change of 0.92 eV, against a bar of 0.35 and 1.76 for predicting no change", "least_change_taken_as_resolved": "0.95 eV"}, "conduction offset": {"bar": "missed, with a mean error in a change of 0.70 eV, against a bar of 0.35 and 1.42 for predicting no change", "least_change_taken_as_resolved": "0.95 eV"}}}, "known_limit": "Our DFT code often warns that a k-mesh, which is shifted off Γ, lacks the crystal's symmetry. For 107 bulk crystals with that warning, the HSE06 gaps were within 0.1 eV of VASP's. Its effect on the slabs is untested.", "warnings": ["Nothing tests how far the two crystals would react in time, or whether this interface could be grown. Other faces, endings or oxygen contents can give very different values."], "caution": "Some of these results are doubtful; see the notes after them.", "substrate": {"formula": "CaZn2P2", "space_group": "P-3m1", "lattice_lengths_A": [4.004, 4.004, 6.79], "face": "(0001)", "cells_in_the_ending": 1, "outer_planes_before_relaxing": "Zn, P at 0.7 Å, Ca at 2.5 Å", "on_the_relaxed_bare_face": "each element's outermost atom lies at a depth of 0.0 Å for Zn, 0.4 Å for P and 2.3 Å for Ca", "hse06_gap_eV": 1.5, "r2scan_rvv10_gap_without_spin_orbit_coupling_eV": 1.08, "spin_orbit_coupling_included": true, "bare_ionisation_energy_eV": 4.83, "bare_electron_affinity_eV": 3.33}, "film": {"formula": "InSe", "space_group": "R3m", "lattice_lengths_A": [4.022, 4.022, 25.297], "face": "(0001)", "cells_in_the_ending": 1, "outer_planes_before_relaxing": "Se, In at 1.3 Å", "on_the_relaxed_bare_face": "each element's outermost atom lies at a depth of 0.0 Å for Se and 1.3 Å for In", "note": "The lattice lengths are the unstrained crystal's, and the bare levels the strained film's.", "hse06_gap_eV": 1.12, "r2scan_rvv10_gap_without_spin_orbit_coupling_eV": 0.8, "spin_orbit_coupling_included": true, "bare_ionisation_energy_eV": 5.67, "bare_electron_affinity_eV": 4.54}, "fit": "1 cell of InSe(0001) on 1 of CaZn₂P₂(0001), with [11-20] along [11-20], in 13.9 Å² and 32 atoms; the film is strained by −0.4% and −0.4% in the plane and +0.5% along its normal", "values": {"valence_offset_eV": -1.41, "conduction_offset_eV": -1.79, "work_of_separation_J_per_m2": 0.45, "shortest_distance_across_A": 2.77, "interface_dipole_eV": -0.58, "alignment": "a broken gap (type III), with the lower conduction edge in InSe and the higher valence edge in CaZn₂P₂"}, "standard_errors": {"valence_offset_eV": 0.2, "conduction_offset_eV": 0.2, "interface_dipole_eV": 0.2}, "definitions": {"valence_offset_eV": "The film's valence edge less the substrate's.", "conduction_offset_eV": "The film's conduction edge less the substrate's.", "work_of_separation_J_per_m2": "The energy to part the interface into two relaxed slabs, with the film still strained.", "shortest_distance_across_A": "The shortest distance between an atom of the substrate and one of the film.", "interface_dipole_eV": "How far joining raises the film's levels against the substrate's, from where a common vacuum level puts them.", "standard_errors": "Rough allowances for tied endings, a field in a slab, charge in r²SCAN's bands or a semimetal's gap on the k-mesh. They aren't statistical, and leave out the method's own error."}, "search": ["the learned potential PET-MAD, with D3's dispersion, relaxed 32 placings, and has a work of separation of 0.64 J/m² for this one", "CaZn₂P₂ ends, before relaxing and in one cell of its face, in Zn, P at 0.7 Å, Ca at 2.5 Å", "InSe ends, before relaxing and in one cell of its face, in Se, In at 1.3 Å"], "other_endings": [], "bonding": "shortest distance across 2.77 Å (Se–Zn, the film's atom first); contacts within 1.17 times their covalent radii and 0.7 Å of both atoms' shortest: Se–Zn 7.2 per nm² at 2.77 Å", "structure": {"cell_A": [[4.004, 0.0, 0.0], [-2.002, 3.467, 0.0], [0.0, 0.0, 64.0]], "symbols": "Zn P Ca P Zn Zn P Ca P Zn Zn P Ca P Zn Zn P Ca P Zn Se In In Se Se In In Se Se In In Se", "substrate_atoms": 20, "positions_from_the_learned_potential_A": [[2.0, 1.16, 7.03], [-0.0, 2.31, 7.38], [2.0, 3.47, 9.3], [2.0, 1.16, 11.07], [0.0, 2.31, 11.76], [2.0, 1.16, 13.57], [0.0, 2.31, 14.27], [0.0, 0.0, 16.06], [2.0, 1.16, 17.85], [0.0, 2.31, 18.55], [2.0, 1.16, 20.36], [0.0, 2.31, 21.06], [0.0, 0.0, 22.85], [2.0, 1.16, 24.64], [0.0, 2.31, 25.34], [2.0, 1.16, 27.15], [-0.0, 2.31, 27.83], [-0.0, 0.0, 29.66], [2.0, 1.16, 31.43], [0.0, 2.31, 31.97], [2.0, 1.18, 56.97], [0.0, 0.02, 55.69], [-0.0, 0.02, 52.9], [2.0, 1.17, 51.62], [-0.0, 0.02, 48.5], [-0.0, 2.33, 47.22], [-0.0, 2.33, 44.43], [-0.0, 0.02, 43.15], [-0.0, 2.33, 40.03], [2.0, 1.17, 38.76], [2.0, 1.17, 35.96], [0.0, 2.32, 34.67]], "relaxed_positions_A": [[2.0, 1.16, 7.03], [-0.0, 2.31, 7.38], [2.0, 3.47, 9.3], [2.0, 1.16, 11.07], [0.0, 2.31, 11.76], [2.0, 1.16, 13.57], [0.0, 2.31, 14.27], [0.0, 0.0, 16.06], [2.0, 1.16, 17.85], [0.0, 2.31, 18.55], [2.0, 1.16, 20.36], [0.0, 2.31, 21.06], [0.0, 0.0, 22.85], [2.0, 1.16, 24.64], [0.0, 2.31, 25.34], [2.0, 1.16, 27.15], [0.0, 2.31, 27.85], [0.0, 0.0, 29.63], [2.0, 1.16, 31.49], [0.0, 2.31, 31.95], [2.0, 1.18, 57.0], [-0.0, 0.02, 55.72], [-0.0, 0.01, 52.93], [2.0, 1.17, 51.65], [-0.0, 0.01, 48.52], [-0.0, 2.32, 47.24], [-0.0, 2.32, 44.46], [-0.0, 0.01, 43.17], [-0.0, 2.32, 40.05], [2.0, 1.17, 38.78], [2.0, 1.17, 35.99], [-0.0, 2.32, 34.72]], "largest_force_eV_per_A": 0.014}, "notes_on_the_results": {"warnings": ["In r²SCAN's narrower gaps the two crystals' bands overlap, so charge that passes between them may make the offsets too small."]}, "run_times": ["structure search with the learned potential PET-MAD and D3 (32 atoms): 110 s on 16 vCPUs (AMD EPYC).", "r²SCAN+rVV10 potentials and edges of a bulk crystal in our DFT code, 2 runs (4 to 5 atoms): 6 to 8 s each on 16 vCPUs (AMD EPYC, Intel Xeon).", "HSE06 band edges of a bulk crystal in our DFT code, 2 runs (4 to 5 atoms): 8 to 13 s each on 16 vCPUs (AMD EPYC).", "r²SCAN+rVV10 relaxation of a slab in our DFT code, 3 runs (12 to 32 atoms): 19 to 135 s each on 16 vCPUs (AMD EPYC).", "r²SCAN+rVV10 single point of a slab in our DFT code, 3 runs (12 to 32 atoms): 9 to 59 s each on 16 vCPUs (AMD EPYC)."]}